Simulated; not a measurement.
{"material": "P6₃/mmc Ti₂AlC(0001) on R-3c NaNO₃(11-20)", "family": "metals on semiconductors and insulators", "design": {"substrate": "NaNO3", "film": "Ti2AlC", "fit": 1}, "method": "One abrupt interface between two stoichiometric slabs in vacuum, at 0 K, with the film strained to the substrate. Indices are on the axes of each space group's standard setting. Each crystal was relaxed beforehand in r²SCAN+rVV10 in VASP. The learned potential PET-MAD ranked its faces and endings, and with D3 chose the arrangement, and but for magnetic metals and some other magnets set the film's thinning and inner displacements and each slab's far face, which DFT holds as they are. r²SCAN+rVV10 in our DFT code (PAW, 480 eV, dipole correction) relaxed up to 6 Å on each side of the interface, and the same atoms of each slab alone, for up to three pairs of endings. The values are those of the pair with the highest work of separation less the cost of its two cuts, which is the potential's less what the bare slabs gain in DFT. Band edges are those of the unstrained bulk crystals in HSE06, plus any spin–orbit shift from r²SCAN in VASP, lined up by the atoms' potentials in each slab's middle, and followed to the interface along any field there.", "check_against_measurements": {"summary": "The barriers were compared with published measurements on 249 pairs, whatever face was measured and with a pair's two barriers related by its measured gap, and were 0.45 eV off for electrons and 0.53 for holes (root mean square), with the largest misses on wide gaps. Their differences between two substrates under one metal beat predicting none, though for electrons only narrowly without the gaps of over 5 eV, but those between two metals on one substrate didn't: they were 0.44 eV off against 0.38, though 70% of those measured at 0.2 eV or more had the right sign. The works were compared with those of 62 pairs, mostly from liquid drops on ceramics or glass and then raised by 28% (the median by which the solid metals' calculated surface energies exceed their liquids' measured surface tensions), and were 0.76 J/m² too high on average, most of all on nitrides, SiC and diamond, and their differences were worse than predicting none (1.04 against 0.54 J/m²). The dipole is unchecked. Where two metals' barriers were calculated to differ by 0.65 eV or more, the measured difference was typically a third of that, so a ranking of metals is the calculation's, and may not hold in real contacts. The 25 electron barriers that were calculated at 0.6 eV or less, with 1.5 eV or more for holes, were 0.5 eV too low on average. About a fifth of the library was added after this comparison: most of its magnets, ordered alloys and semimetals, every crystal of over 24 atoms, and those with Pr, Nd or a noble gas. Eleven electron barriers with those metals, seven of them Cr's, were then 0.77 eV off, or 0.43 without Cr on BN, which was 2.2 eV too low. Three more were stopped unfinished.", "properties": {"electron barrier": {"bar": "missed, with an error in a change of substrate of 0.63 eV, against a bar of 0.40 and 1.31 for predicting no change", "least_change_taken_as_resolved": "0.65 eV"}, "hole barrier": {"bar": "missed, with an error in a change of substrate of 0.80 eV, against a bar of 0.40 and 1.71 for predicting no change", "least_change_taken_as_resolved": "0.8 eV"}}, "failed": {"a barrier's change between two metals on one substrate": "an error of 0.44 eV, against a bar of 0.40 and 0.38 for predicting no change", "work of separation": "an error in a change of 1.04 J/m², against a bar of 0.45 and 0.54 for predicting no change"}}, "known_limit": "Against measurements of liquid metals on crystals with a gap, this method's works of separation did worse than predicting no change. They are those of ideal, clean faces, and can be many times the measured ones, above all on diamond, SiC and nitrides. Our DFT code often warns that a k-mesh, which is shifted off Γ, lacks the crystal's symmetry. For 107 bulk crystals with that warning, the HSE06 gaps were within 0.1 eV of VASP's. Its effect on the slabs is untested.", "warnings": ["Nothing tests how far the two crystals would react in time, or whether this interface could be grown. Other faces, endings or oxygen contents can give very different values."], "caution": "Some of these results are doubtful; see the notes after them.", "substrate": {"formula": "NaNO3", "space_group": "R-3c", "lattice_lengths_A": [5.034, 5.034, 15.959], "face": "(11-20)", "cells_in_the_ending": 1, "outer_planes_before_relaxing": "O, O₂ at 0.6 Å, Na₂N₂ at 1.3 Å, O₂ at 1.9 Å", "on_the_relaxed_bare_face": "each element's outermost atom lies at a depth of 0.0 Å for O, 0.7 Å for N and 0.8 Å for Na", "hse06_gap_eV": 5.13, "r2scan_rvv10_gap_without_spin_orbit_coupling_eV": 3.61, "spin_orbit_coupling_included": false, "bare_ionisation_energy_eV": 8.17, "bare_electron_affinity_eV": 3.04}, "film": {"formula": "Ti2AlC", "space_group": "P6_3/mmc", "lattice_lengths_A": [3.052, 3.052, 13.682], "face": "(0001)", "cells_in_the_ending": 1, "outer_planes_before_relaxing": "Ti, C at 1.1 Å, Ti at 2.3 Å", "on_the_relaxed_bare_face": "each element's outermost atom lies at a depth of 0.0 Å for Ti, 1.2 Å for C and 4.6 Å for Al", "note": "The lattice lengths are the unstrained crystal's, and the bare levels the strained film's.", "bare_work_function_eV": 4.77}, "fit": "6 cells of Ti₂AlC(0001) on 1 of NaNO₃(11-20), with [11-20] along [1-10-1], in 46.4 Å² and 128 atoms; the film is strained by +0.6% and −4.8% in the plane and +1.2% along its normal", "values": {"electron_barrier_eV": 1.37, "hole_barrier_eV": 3.76, "work_of_separation_J_per_m2": 7.76, "shortest_distance_across_A": 1.96, "interface_dipole_eV": 0.37}, "standard_errors": {}, "definitions": {"electron_barrier_eV": "The substrate's conduction edge less the Fermi level.", "hole_barrier_eV": "The Fermi level less the substrate's valence edge.", "work_of_separation_J_per_m2": "The energy to part the interface into two relaxed slabs, with the film still strained.", "shortest_distance_across_A": "The shortest distance between an atom of the substrate and one of the film.", "interface_dipole_eV": "How far joining raises the film's levels against the substrate's, from where a common vacuum level puts them."}, "search": ["the learned potential PET-MAD, with D3's dispersion, relaxed 32 placings of 2 pairs of endings, and has a work of separation of 6.95 J/m² for this one", "NaNO₃ ends, before relaxing and in one cell of its face, in O, O₂ at 0.6 Å, Na₂N₂ at 1.3 Å, O₂ at 1.9 Å", "Ti₂AlC ends, before relaxing and in one cell of its face, in Ti, C at 1.1 Å, Ti at 2.3 Å"], "other_endings": [], "bonding": "shortest distance across 1.96 Å (Ti–O, the film's atom first); contacts within 1.17 times their covalent radii and 0.7 Å of both atoms' shortest: Ti–O 25.9 per nm² at 1.96–2.04 Å, Ti–N 12.9 per nm² at 2.03–2.10 Å", "structure": {"cell_A": [[6.062, 0.0, 0.0], [1.881, 7.652, 0.0], [0.0, 0.0, 46.08]], "symbols": "O O O Na Na N N O O O O O O Na Na N N O O O O O O Na Na N N O O O O O O Na Na N N O O O O O O Na Na N N O O O O O O Na Na N N O O O O O O Na Na N N O O O O O O Na Na N N O O O Al Ti C Ti Al Ti C Ti Al Ti C Ti Al Ti C Ti Al Ti C Ti Al Ti C Ti Al Ti C Ti Al Ti C Ti Al Ti C Ti Al Ti C Ti Al Ti C Ti Al Ti C Ti", "substrate_atoms": 80, "positions_from_the_learned_potential_A": [[2.3, 5.73, 6.71], [5.91, 2.78, 7.15], [1.5, 1.4, 7.05], [3.18, 0.08, 7.89], [3.95, 3.78, 7.81], [1.8, 5.74, 7.85], [0.65, 2.02, 7.71], [2.06, 4.81, 8.67], [7.1, 6.68, 8.24], [0.62, 1.89, 8.98], [3.65, 1.93, 9.13], [3.99, 6.72, 9.66], [5.01, 4.82, 9.65], [0.95, 3.78, 10.36], [0.03, 0.01, 10.28], [3.58, 1.91, 10.38], [4.48, 5.75, 10.28], [4.07, 0.94, 11.01], [3.03, 2.84, 10.99], [1.41, 5.74, 11.64], [4.45, 5.74, 11.53], [6.01, 2.87, 12.25], [0.99, 0.96, 12.25], [3.03, 0.0, 12.88], [3.97, 3.83, 12.88], [7.47, 5.74, 12.88], [6.53, 1.91, 12.88], [1.93, 4.78, 13.51], [6.95, 6.7, 13.51], [6.53, 1.91, 14.14], [3.5, 1.91, 14.14], [3.92, 6.7, 14.77], [4.96, 4.78, 14.77], [7.0, 3.83, 15.4], [6.06, 0.0, 15.4], [3.5, 1.91, 15.4], [4.44, 5.74, 15.4], [4.02, 0.96, 16.03], [2.98, 2.87, 16.03], [4.44, 5.74, 16.66], [7.47, 5.74, 16.66], [6.01, 2.87, 17.29], [0.99, 0.96, 17.29], [3.03, 0.0, 17.92], [3.97, 3.83, 17.92], [7.47, 5.74, 17.92], [6.53, 1.91, 17.92], [1.93, 4.78, 18.54], [6.95, 6.7, 18.54], [6.53, 1.91, 19.17], [3.5, 1.91, 19.17], [3.92, 6.7, 19.8], [4.96, 4.78, 19.8], [7.0, 3.83, 20.43], [6.06, 0.0, 20.43], [3.5, 1.91, 20.43], [4.44, 5.74, 20.43], [4.05, 0.96, 21.05], [2.96, 2.84, 21.1], [7.37, 5.72, 21.61], [4.44, 5.74, 21.68], [6.1, 2.8, 22.68], [1.0, 0.88, 22.28], [3.08, 0.04, 22.86], [4.06, 3.9, 23.05], [7.43, 5.77, 22.83], [0.51, 1.69, 23.09], [2.03, 4.89, 23.47], [6.87, 6.69, 23.49], [0.5, 1.42, 24.3], [3.33, 2.1, 24.47], [1.53, 5.29, 26.73], [4.62, 5.23, 25.36], [6.83, 3.72, 25.02], [2.53, 6.72, 25.0], [3.75, 1.8, 25.55], [4.48, 5.32, 26.68], [1.24, 0.1, 26.86], [2.75, 2.72, 26.81], [6.0, 2.73, 26.81], [1.26, 0.13, 39.37], [7.67, 6.95, 37.12], [3.09, 6.1, 35.94], [1.3, 0.15, 34.78], [7.7, 6.96, 32.51], [1.29, 0.17, 30.28], [3.07, 6.1, 29.13], [7.72, 6.9, 27.92], [2.9, 2.68, 39.37], [1.36, 1.85, 37.12], [2.85, 1.0, 35.94], [2.93, 2.71, 34.78], [1.39, 1.86, 32.51], [2.94, 2.7, 30.22], [2.83, 1.02, 29.09], [1.32, 1.83, 27.84], [4.54, 5.23, 39.37], [3.0, 4.4, 37.12], [4.48, 3.55, 35.94], [4.57, 5.26, 34.78], [3.03, 4.41, 32.51], [4.57, 5.24, 30.26], [4.48, 3.54, 29.06], [2.99, 4.43, 27.83], [4.29, 0.13, 39.37], [4.64, 6.95, 37.12], [6.12, 6.1, 35.94], [4.33, 0.15, 34.78], [4.67, 6.96, 32.51], [4.32, 0.17, 30.21], [6.1, 6.1, 29.11], [4.55, 6.91, 27.88], [5.93, 2.68, 39.37], [4.4, 1.85, 37.12], [5.88, 1.0, 35.94], [5.96, 2.71, 34.78], [4.42, 1.86, 32.51], [5.95, 2.7, 30.25], [5.84, 1.0, 29.11], [4.42, 1.95, 27.67], [1.51, 5.23, 39.37], [6.03, 4.4, 37.12], [1.45, 3.55, 35.94], [1.54, 5.26, 34.78], [6.06, 4.41, 32.51], [1.52, 5.24, 30.28], [1.45, 3.55, 29.14], [6.04, 4.42, 27.84]], "relaxed_positions_A": [[2.3, 5.73, 6.71], [5.91, 2.78, 7.15], [1.5, 1.4, 7.05], [3.18, 0.08, 7.89], [3.95, 3.78, 7.81], [1.8, 5.74, 7.85], [0.65, 2.02, 7.71], [2.06, 4.81, 8.67], [7.1, 6.68, 8.24], [0.62, 1.89, 8.98], [3.65, 1.93, 9.13], [3.99, 6.72, 9.66], [5.01, 4.82, 9.65], [0.95, 3.78, 10.36], [0.03, 0.01, 10.28], [3.58, 1.91, 10.38], [4.48, 5.75, 10.28], [4.07, 0.94, 11.01], [3.03, 2.84, 10.99], [1.41, 5.74, 11.64], [4.45, 5.74, 11.53], [6.01, 2.87, 12.25], [0.99, 0.96, 12.25], [3.03, 0.0, 12.88], [3.97, 3.83, 12.88], [7.47, 5.74, 12.88], [6.53, 1.91, 12.88], [1.93, 4.78, 13.51], [6.95, 6.7, 13.51], [6.53, 1.91, 14.14], [3.5, 1.91, 14.14], [3.92, 6.7, 14.77], [4.96, 4.78, 14.77], [7.0, 3.83, 15.4], [6.06, 0.0, 15.4], [3.5, 1.91, 15.4], [4.44, 5.74, 15.4], [4.02, 0.96, 16.03], [2.98, 2.87, 16.03], [4.44, 5.74, 16.66], [7.47, 5.74, 16.66], [6.01, 2.87, 17.29], [0.99, 0.96, 17.29], [3.03, 0.0, 17.92], [3.97, 3.83, 17.92], [7.47, 5.74, 17.92], [6.53, 1.91, 17.92], [1.93, 4.78, 18.54], [6.95, 6.7, 18.54], [6.53, 1.91, 19.17], [3.5, 1.91, 19.17], [3.92, 6.7, 19.8], [4.96, 4.78, 19.8], [7.0, 3.83, 20.43], [6.06, 0.0, 20.43], [3.5, 1.91, 20.43], [4.44, 5.74, 20.43], [3.99, 0.95, 21.06], [3.03, 2.89, 21.06], [7.61, 5.66, 21.41], [4.47, 5.76, 21.69], [6.21, 2.94, 22.67], [1.11, 1.06, 22.08], [3.19, 0.17, 23.28], [4.17, 4.02, 23.3], [7.63, 5.86, 22.62], [0.9, 1.96, 22.92], [2.12, 5.03, 23.4], [7.15, 6.9, 23.11], [1.5, 1.89, 24.02], [4.27, 0.78, 25.27], [1.32, 5.78, 26.63], [4.33, 5.68, 25.17], [7.1, 3.96, 25.02], [2.4, 7.07, 24.94], [4.12, 0.66, 26.57], [4.37, 5.74, 26.52], [1.06, 0.68, 26.69], [2.68, 3.24, 26.64], [5.76, 3.24, 26.66], [1.09, 0.68, 39.26], [7.49, 7.5, 37.0], [2.91, 6.65, 35.83], [1.12, 0.7, 34.66], [7.52, 7.51, 32.39], [1.1, 0.68, 30.12], [2.88, 6.61, 28.99], [7.48, 7.49, 27.72], [2.72, 3.23, 39.26], [1.19, 2.39, 37.0], [2.67, 1.55, 35.83], [2.76, 3.25, 34.66], [1.21, 2.41, 32.39], [2.75, 3.24, 30.11], [2.64, 1.54, 28.98], [1.18, 2.38, 27.69], [4.36, 5.78, 39.26], [2.82, 4.94, 37.0], [4.31, 4.1, 35.83], [4.39, 5.8, 34.66], [2.85, 4.96, 32.39], [4.37, 5.8, 30.09], [4.28, 4.08, 28.98], [2.79, 4.94, 27.64], [4.12, 0.68, 39.26], [4.46, 7.5, 37.0], [5.94, 6.65, 35.83], [4.15, 0.7, 34.66], [4.49, 7.51, 32.39], [4.12, 0.71, 30.08], [5.92, 6.64, 29.0], [4.43, 7.49, 27.64], [5.75, 3.23, 39.26], [4.22, 2.39, 37.0], [5.7, 1.55, 35.83], [5.79, 3.25, 34.66], [4.24, 2.41, 32.39], [5.76, 3.25, 30.11], [5.69, 1.55, 28.99], [4.21, 2.42, 27.6], [1.33, 5.78, 39.26], [5.85, 4.94, 37.0], [1.28, 4.1, 35.83], [1.36, 5.8, 34.66], [5.88, 4.96, 32.39], [1.34, 5.79, 30.12], [1.26, 4.08, 28.99], [5.84, 4.94, 27.67]], "largest_force_eV_per_A": 0.237}, "notes_on_the_results": {"warnings": ["The joined cell has rearranged, moving an atom of O in NaNO₃ by 3.3 Å, and another search could end elsewhere.", "The crystals have begun to react or mix, and the values include that. These atoms have lost at least half of their shortest bonds to their own crystal, and are bonded to the other: 4 O of NaNO₃ (from N to Ti) and 2 N of NaNO₃ (from O to Ti).", "Alone, the slab of NaNO₃ has rearranged, moving an atom of O by 1.8 Å. Its bare levels are that slab's, and the work is measured against it."]}, "run_times": ["structure search with the learned potential PET-MAD and D3 (128 atoms): 653 s on 16 vCPUs (AMD EPYC).", "r²SCAN+rVV10 potentials and edges of a bulk crystal in our DFT code (10 atoms): 6 s on 16 vCPUs (AMD EPYC).", "HSE06 band edges of a bulk crystal in our DFT code (10 atoms): 7 s on 16 vCPUs (AMD EPYC).", "r²SCAN+rVV10 relaxation of a slab in our DFT code, 5 runs (48 to 128 atoms): 115 to 1,082 s each on 16 vCPUs (Intel Xeon).", "r²SCAN+rVV10 single point of a slab in our DFT code, 3 runs (48 to 128 atoms): 71 to 178 s each on 16 vCPUs (Intel Xeon)."]}